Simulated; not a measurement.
{"formula": "Zr6IrGe2", "space_group": "P-62m", "property": "Bader charges", "method": {"name": "r²SCAN, with Bader's analysis of the density", "program": "our DFT code", "known_error": "In our tests on over 100 crystals, our DFT code's and VASP's mean charges of an element differed by 0.01 e in the median, and by about 0.3 e at most, in perchlorates, where our DFT code's match a calculation with all the electrons."}, "notes": ["Sites are numbered by element in the order of the structure's list, and are given only where an element's atoms differ by 0.05 e or more.", "A Bader charge is not an oxidation state: in a salt it's usually smaller, and in an alloy it also counts how the atoms share the space.", "Our own script averages the atoms' charges, and gives any maximum of the density on a bond between two like atoms of a non-metal or metalloid to those atoms.", "Electrons between the atoms, as in an electride, count as an atom's unless the density has a maximum there.", "The values leave out spin–orbit coupling."], "structure": {"cell": {"a": 7.61, "c": 3.635}, "sites": [["Zr", "3f", 0.4113, 0, 0], ["Zr", "3g", 0.7423, 0, 0.5], ["Ir", "1a", 0, 0, 0], ["Ge", "2d", "1/3", "2/3", 0.5]], "relaxed_in": "r²SCAN", "starting_structure": "a guess, made by putting other elements into a known structure and scaling its cell"}, "values": {"mean_charges_e": {"Zr": 1.1, "Ir": -2.71, "Ge": -1.94}, "charges_of_unlike_sites_e": {"Zr1": 1.07, "Zr2": 1.12}, "mean_basin_volumes_Å3": {"Zr": 17.0, "Ir": 28.0, "Ge": 26.0}}, "ground_state": {"method": "r²SCAN", "program": "our DFT code", "energy_above_hull_meV_per_atom": 63, "magnetic_order": "none"}, "run_times": {"this_property": ["Our DFT code, r²SCAN single point with Bader charges (9 atoms, 686 k-points): 31 s on 4 vCPUs (AMD EPYC)."]}}